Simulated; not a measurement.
{"property": "nucleation of a metal on a surface: a small cluster", "metal": "Ir", "atoms": 2, "substrate": "monolayer 1T-HfS₂", "series": ["Ir clusters on monolayer 1T-HfS₂, by the number of atoms", "Clusters of 2 atoms on monolayer 1T-HfS₂, by the metal", "Clusters of 2 Ir atoms, by the substrate"], "slab": "It's one free-standing layer. Its cell has 48 atoms.", "method": "Plane-wave PAW DFT, with a dipole correction, a 2×2 k-mesh and 0.03 eV of Gaussian smearing, from which the energies are extrapolated to none. r²SCAN+rVV10 (cutoff 570 eV) chose the structures. PBEsol (420 eV) and rev-vdW-DF2 (420 eV) relaxed those again wherever they give a value, with no wider search. Each of these has its own lattice constant. HSE06+D3(BJ) (420 eV) gives single points on r²SCAN+rVV10's structures. In the DFT code each final energy had a search for lower electronic states with collinear spins, which doesn't try every magnetic order. There is no spin–orbit, zero-point or thermal term, and no vibrations were calculated. The free atom is in each method's lowest state, which needn't be the real atom's.", "search": "The learned potentials PET-MAD-S v1.6.0 and PET-OMat-S v1.0.0 (with D3) and a third one relaxed 430 random, grown and altered starts, and any that split or came within 4.3 Å of its periodic image was dropped. r²SCAN+rVV10 at 450 eV on a 1×1 k-mesh shifted off Γ began to relax 8 of their low structures, and went on with 1, of which 1 had the full settings. A potential also chose some of the relaxations' steps, but every structure here ends on DFT's own forces (at most 0.06 eV/Å, or 0.08 in the other relaxed methods).", "definitions": "On the learned potentials most of this metal's clusters break bonds of this surface, so flat and heaped ones aren't compared. The energies are of the lowest structure that was met by relaxing clusters onto the surface, and include any reaction, so the binding against free atoms is only a lower bound. A positive binding is a gain.", "known_errors": "This method missed our own marks against measurements. In r²SCAN+rVV10, dimers' binding on metals had a median error of 47% (0.09 eV; always guessing the measured median gives 34%), too strong in 6 of 14, with the right sign in 10 of 11 changes over 0.1 eV. Lone atoms' binding, nearly all on metals, had a median error of 26% (0.53 eV; always guessing the measured median gives 15%), too strong in 21 of 26, with the right sign in 48 of 62 changes over 0.1 eV. Whether the flat cluster of six is the lower gave the observed wetting in 50 of 59 pairs, and wrongly said 'wets' in 9 and 'does not wet' in 0, while guessing that metals alone are wetted gets 50. No nitride, silica or passivated face was among these. A search of twice the effort from another seed, on 5 random pairs of this sort, ended over 0.1 eV lower for 3 of 10 structures and as much higher for 1 (by at most 0.6 eV, or 4% of that one's binding against free atoms).", "doubts": ["Some of these results are doubtful; see the notes after them."], "energies_eV": {"binding per atom, against lone adatoms": {"r²SCAN+rVV10": 1.14, "PBEsol": 1.01, "rev-vdW-DF2": 1.07, "HSE06+D3(BJ)": 1.13}, "energy per atom over the bulk metal": {"r²SCAN+rVV10": 1.57, "PBEsol": 1.21, "rev-vdW-DF2": 1.38}, "binding per atom, against free atoms": {"r²SCAN+rVV10": 6.01, "PBEsol": 7.16, "rev-vdW-DF2": 6.33, "HSE06+D3(BJ)": 5.87}}, "agreement_on_the_sign": {"binding per atom, against lone adatoms": "all 4 methods agree"}, "structures_in_r²SCAN+rVV10": {"surface_cell_ang": [[14.53, 0.0], [7.27, 12.59]], "lowest": {"shape": "a line", "distances_between_neighbours_ang": [2.64], "each_atom's_nearest_in_the_slab_ang": ["S 2.27, S 2.37, S 2.47", "S 2.27, S 2.37, S 2.47"], "heights_over_the_clean_slab's_highest_atom_but_H_ang": [0.32, 0.32], "slab_bonds_parted": {"Hf–S": 1}, "largest_move_of_a_slab_atom_but_H_ang": 1.11, "bader_charge_e": -0.45, "atoms'_Hirshfeld_moments_muB": [0.0, 0.0], "moment_of_the_cell_muB": 0.0, "highest_filled_and_lowest_empty_level_on_the_mesh_from_the_vacuum_eV": [-6.21, -4.91], "binding_within_the_cluster_lifted_off_and_frozen_eV": 3.03, "binding_of_that_frozen_cluster_to_the_slab_eV": 8.98, "distance_to_its_periodic_image_ang": 11.9, "atoms_from_its_middle_ang": ["Ir 0.66 -1.14 0.00", "Ir -0.66 1.14 0.00"], "nearest_slab_atoms_ang": ["S 1.56 0.90 0.40", "S -2.88 0.40 -0.36", "S -1.09 -2.69 -0.36", "S -1.04 3.58 -0.18", "S 2.58 -2.69 -0.18", "Hf 2.63 -0.56 -1.69", "Hf 0.83 2.56 -1.69", "Hf -1.01 -0.58 -2.04", "Hf -2.75 2.52 -1.77", "Hf 0.81 -3.64 -1.77", "S -0.98 1.58 -3.35", "S 0.88 -1.64 -3.35"]}}, "states_in_HSE06+D3(BJ)": {"lowest": {"moment_of_the_cell_muB": 0.0, "highest_filled_and_lowest_empty_level_on_the_mesh_from_the_vacuum_eV": [-6.59, -4.73]}, "clean slab": {"band_edges_from_the_vacuum_on_a_3x3_mesh_through_Gamma_eV": [-7.02, -4.89]}}, "lone_adatom": {"binding_against_the_free_atom_eV": {"r²SCAN+rVV10": 4.86, "PBEsol": 6.15, "rev-vdW-DF2": 5.25, "HSE06+D3(BJ)": 4.74}, "in_r²SCAN+rVV10": {"each_atom's_nearest_in_the_slab_ang": ["S 2.27, S 2.30, S 2.30"], "heights_over_the_clean_slab's_highest_atom_but_H_ang": [0.5], "largest_move_of_a_slab_atom_but_H_ang": 0.24, "bader_charge_e": -0.12, "atoms'_Hirshfeld_moments_muB": [0.6], "moment_of_the_cell_muB": 1.0, "highest_filled_and_lowest_empty_level_on_the_mesh_from_the_vacuum_eV": [-5.77, -5.57]}}, "free_atom's_unpaired_electrons": {"r²SCAN+rVV10": 3.0, "PBEsol": 3.0, "rev-vdW-DF2": 3.0, "HSE06+D3(BJ)": 3.0}, "bulk_metal_cohesive_energy_eV": {"r²SCAN+rVV10": 7.58, "PBEsol": 8.38, "rev-vdW-DF2": 7.71}, "clean_slab_in_r²SCAN+rVV10": {"band_edges_from_the_vacuum_on_a_3x3_mesh_through_Gamma_eV": [-6.71, -5.08]}, "notes_on_the_results": {"doubts": ["On the learned potentials, bonds of the slab parted under 84% of the clusters of four that were let down on it. Such structures are many, so a lower one may well have been missed, for the lone adatom too."]}, "run_times": ["relaxations with a learned potential, and not DFT, 3 runs (49 to 50 atoms): 6 to 13 s each on one shared H100.", "search for a cluster's structures on the learned potential PET-MAD-S v1.6.0, 2 runs (49 to 50 atoms): 141 to 350 s each on 8 vCPUs (AMD EPYC, Intel Xeon).", "search for a cluster's structures on the learned potential PET-OMat-S v1.0.0, 2 runs (49 to 50 atoms): 90 to 357 s each on 8 vCPUs (Intel Xeon).", "r²SCAN+rVV10 points of a first look at a cluster, in the DFT code, 9 runs (49 to 50 atoms): 124 to 590 s each on 8 vCPUs (AMD EPYC, AMD EPYC 9755, Intel Xeon).", "r²SCAN+rVV10 points of a first look at a cluster (first steps chosen on PET-MAD-S v1.6.0, corrected to them), in the DFT code, 4 runs (49 to 50 atoms): 195 to 346 s each on 8 vCPUs (AMD EPYC, Intel Xeon).", "r²SCAN+rVV10 points of a first look at a cluster (first steps chosen on PET-OMat-S v1.0.0, corrected to them), in the DFT code, 3 runs (49 to 50 atoms): 174 to 572 s each on 8 vCPUs (AMD EPYC, Intel Xeon).", "r²SCAN+rVV10 points that relax a cluster, in the DFT code (50 atoms): 32 s on 8 vCPUs (AMD EPYC).", "r²SCAN+rVV10 points that relax a cluster, with the search for lower states, in the DFT code (50 atoms): 601 s on 16 vCPUs (Intel Xeon).", "PBEsol points that relax a cluster, with the search for lower states, in the DFT code (50 atoms): 285 s on 16 vCPUs (Intel Xeon).", "rev-vdW-DF2 points that relax a cluster, with the search for lower states, in the DFT code (50 atoms): 353 s on 16 vCPUs (AMD EPYC 9755).", "HSE06+D3(BJ) single point of a cluster on its slab, with the search for lower states, in the DFT code, 2 runs (49 to 50 atoms): 776 to 1,200 s each on 32 vCPUs (AMD EPYC, Intel Xeon).", "r²SCAN+rVV10 single points of a cluster lifted off its slab, with the search for lower states, in the DFT code (2 atoms): 637 s on 8 vCPUs (Intel Xeon).", "r²SCAN+rVV10 scan of a sheet's lattice constant in the DFT code (3 atoms): 15 s on 8 vCPUs (AMD EPYC).", "r²SCAN+rVV10 relaxation of a clean slab (48 atoms): 117 s on 16 vCPUs (AMD EPYC).", "test of whether clusters break a slab's bonds, on the learned potential PET-MAD-S v1.6.0 (52 atoms): 105 s on 4 vCPUs (AMD EPYC).", "test of whether clusters break a slab's bonds, on the learned potential PET-OMat-S v1.0.0 (52 atoms): 131 s on 4 vCPUs (AMD EPYC).", "drawing of a cluster's random starts, 5 runs (49 to 51 atoms): 2 to 3 s each on 4 vCPUs (AMD EPYC).", "r²SCAN+rVV10 points that relax a cluster (first steps chosen on PET-MAD-S v1.6.0, corrected to them), in the DFT code, 2 runs (49 atoms): 228 to 368 s each on 8 vCPUs (AMD EPYC, Intel Xeon).", "r²SCAN+rVV10 points that relax a cluster, with the search for lower states (first steps chosen on PET-MAD-S v1.6.0, corrected to them), in the DFT code (49 atoms): 600 s on 16 vCPUs (Intel Xeon).", "PBEsol scan of a sheet's lattice constant in the DFT code (3 atoms): 12 s on 8 vCPUs (AMD EPYC).", "PBEsol relaxation of a clean slab, 2 runs (48 atoms): 10 to 64 s each on 16 vCPUs (AMD EPYC).", "PBEsol points that relax a cluster, with the search for lower states (first steps chosen on PET-MAD-S v1.6.0, corrected to them), in the DFT code (49 atoms): 287 s on 16 vCPUs (AMD EPYC 9755).", "rev-vdW-DF2 scan of a sheet's lattice constant in the DFT code (3 atoms): 22 s on 8 vCPUs (AMD EPYC).", "rev-vdW-DF2 relaxation of a clean slab, 2 runs (48 atoms): 16 to 144 s each on 16 vCPUs (AMD EPYC).", "rev-vdW-DF2 points that relax a cluster, with the search for lower states (first steps chosen on PET-MAD-S v1.6.0, corrected to them), in the DFT code (49 atoms): 616 s on 16 vCPUs (Intel Xeon).", "r²SCAN+rVV10 single point of a clean slab, with the search for lower states, in the DFT code (48 atoms): 132 s on 16 vCPUs (AMD EPYC).", "r²SCAN+rVV10 states of a free atom in the DFT code (1 atoms): 242 s on 8 vCPUs (AMD EPYC).", "r²SCAN+rVV10 relaxation of a bulk metal in the DFT code (1 atoms): 12 s on 8 vCPUs (AMD EPYC).", "r²SCAN+rVV10 single point of a clean slab, for its band edges, in the DFT code (48 atoms): 10 s on one H200.", "PBEsol single point of a clean slab, with the search for lower states, in the DFT code (48 atoms): 49 s on 16 vCPUs (AMD EPYC).", "PBEsol states of a free atom in the DFT code (1 atoms): 30 s on 8 vCPUs (AMD EPYC).", "PBEsol relaxation of a bulk metal in the DFT code (1 atoms): 8 s on 8 vCPUs (AMD EPYC).", "rev-vdW-DF2 single point of a clean slab, with the search for lower states, in the DFT code (48 atoms): 61 s on 16 vCPUs (AMD EPYC).", "rev-vdW-DF2 states of a free atom in the DFT code (1 atoms): 164 s on 8 vCPUs (AMD EPYC).", "rev-vdW-DF2 relaxation of a bulk metal in the DFT code (1 atoms): 7 s on 8 vCPUs (AMD EPYC).", "HSE06+D3(BJ) single point of a clean slab, with the search for lower states, in the DFT code (48 atoms): 37 s on one H200.", "HSE06+D3(BJ) states of a free atom in the DFT code (1 atoms): 198 s on 8 vCPUs (AMD EPYC).", "HSE06+D3(BJ) single point of a clean slab, for its band edges, in the DFT code (48 atoms): 12 s on one H200."]}